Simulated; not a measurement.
{"property": "segregation of a dopant, solute or vacancy to a planar fault", "host": "Al", "host_structure": "fcc", "fault": "top of the slip by 1/6[1 1 -2] on (1 1 1)", "guest": "W on a site of Al", "series": ["Guests on sites of Al at the top of the slip by 1/6[1 1 -2] on (1 1 1) in fcc Al"], "definition": "A segregation energy is that of the cell with the guest at a site, less that with it at the reference, 10.4 Å from the fault's middle. A negative one means that the fault binds the guest. The crystal has slipped by 0.62 of the vector, where its energy is highest, so a negative one lowers the barrier to slip.", "method": "r²SCAN, with plane waves and PAW, in a fixed periodic cell of 120 sites, in which the faults lie 23 Å apart and the guest 9.8 Å from its images. The learned potential PET-MAD, which knows no charge, relaxed 15 starts, with the guest or its neighbours pushed off each site. r²SCAN relaxed every atom, from each ideal site, keeping each start's symmetry, with each atomic plane's centre held sideways. The plane waves faded out smoothly about a cutoff of 330 eV, with Gaussian smearing of 0.2 eV, and energies are taken to zero width. It was relaxed on 4×4×2 k-points, and its energy is on 10×10×3. The DFT code's search for lower electronic states ran on each final structure, on the coarser mesh, and included magnetic ones. PBEsol and RPBE repeated the main sites as single points on r²SCAN's structures, at 330 and 330 eV. The structures were scaled by 1.005 for PBEsol and 1.018 for RPBE, which brings the pure host to that functional's own volume. There is no spin–orbit coupling, and no vibration or temperature. Neighbours are listed out to 3.45 Å, or to 1.22 times the nearest one's distance if that is more.", "known_errors": "These segregation energies haven't been checked against measurements. Wider or longer cells, or denser k-meshes, moved the energies of ten substitutional solutes in nonmagnetic elemental metals by 0.005 eV (5%) on average, and at most by 0.02. Larger cells weren't tried in compounds. A search with three times the starts and no symmetry changed one of 13 cases drawn at random, none of them an interstitial, by over 0.01 eV. That was Ni in TiN, by 0.06, which can leave its site in several directions. A metal's expansion is an estimate, corrected by the finer mesh's stress and a guessed stiffness, and can differ by 0.05 Å from its relaxed structure's.", "doubts": ["Some of these results are doubtful; see the notes after them."], "segregation_energy_on_the_site_nearest_the_fault's_middle_eV": {"r2SCAN": 0.118, "PBEsol": 0.191, "RPBE": 0.194}, "agreement": "The methods agree on the sign. They span 0.076, or 45% of their mean size.", "lowest_site_near_the_fault": {"height_ang": -5.82, "segregation_energy_eV": {"r2SCAN": -0.02, "PBEsol": -0.013, "RPBE": -0.011}}, "sites": [{"height_ang": -1.19, "segregation_energy_eV": {"r2SCAN": 0.118, "PBEsol": 0.191, "RPBE": 0.194}, "r2SCAN": {"without_the_guest": {"neighbours_ang": "2 Al at 2.783, 6 Al at 2.825, 3 Al at 2.832, 1 Al at 3.283"}, "neighbours_ang": "2 Al at 2.716, 2 Al at 2.765, 5 Al at 2.793, 2 Al at 2.797, 1 Al at 3.141", "move_off_the_site_ang": 0.06, "segregation_on_the_coarser_mesh_eV": 0.16}}, {"height_ang": -3.51, "segregation_energy_eV": {"r2SCAN": 0.042, "PBEsol": 0.077, "RPBE": 0.081}, "r2SCAN": {"without_the_guest": {"neighbours_ang": "9 Al at 2.824, 3 Al at 2.832"}, "neighbours_ang": "1 Al at 2.755, 2 Al at 2.766, 4 Al at 2.774, 2 Al at 2.777, 3 Al at 2.790", "move_off_the_site_ang": 0.03, "segregation_on_the_coarser_mesh_eV": 0.07}}, {"height_ang": -5.82, "segregation_energy_eV": {"r2SCAN": -0.02, "PBEsol": -0.013, "RPBE": -0.011}, "r2SCAN": {"without_the_guest": {"neighbours_ang": "12 Al at 2.825"}, "neighbours_ang": "3 Al at 2.757, 9 Al at 2.774", "move_off_the_site_ang": 0.02, "segregation_on_the_coarser_mesh_eV": -0.026}}, {"height_ang": -8.12, "segregation_energy_eV": {"r2SCAN": -0.03}, "r2SCAN": {"without_the_guest": {"neighbours_ang": "12 Al at 2.826"}, "neighbours_ang": "4 Al at 2.767, 3 Al at 2.772, 5 Al at 2.776", "move_off_the_site_ang": 0.0, "segregation_on_the_coarser_mesh_eV": -0.028}}, {"height_ang": -10.43, "role": "the reference", "stands_at_eV": 0.0, "r2SCAN": {"without_the_guest": {"neighbours_ang": "12 Al at 2.826"}, "neighbours_ang": "5 Al at 2.767, 3 Al at 2.773, 4 Al at 2.777", "move_off_the_site_ang": 0.0}}], "change_in_the_fault's_energy_for_each_percent_of_those_sites_mJ_per_m2": {"about": "It's an estimate for dilute guests spread at random, with no segregation. One part sums the energies on the 6 atomic planes of Al nearest the fault, and is uncertain by about 4.2, from the reference alone. The other is from the fault's own stress, as each per cent changes the lattice by −0.06%, taken as alike along all axes.", "r2SCAN": 6.5, "its_parts": {"from_the_sites": 6.5, "from_the_lattice": 0.0}}, "relaxation_volume_at_the_reference_from_the_cell's_pressure_r2SCAN_ang3": -2.9, "clean_fault_r2SCAN": {"energy_mJ_per_m2": 218, "expansion_along_the_normal_ang": 0.09, "volume_for_each_site_ang3": 16.02}, "perfect_crystal_r2SCAN": {"space_group": "Fm-3m (225)", "unstrained_cell_to_which_the_indices_refer": {"a_ang": 3.995, "b_ang": 3.995, "c_ang": 3.995, "alpha": 90.0, "beta": 90.0, "gamma": 90.0}, "bulk_modulus_at_fixed_shape_and_sites_GPa": 92}, "structures_r2SCAN": {"about": "The atoms are those nearest the guest, in Å from it, with z along the fault's normal.", "cell_ang": [[8.475, -4.893, 0.0], [0.0, 9.786, 0.0], [-0.537, 1.321, 23.177]], "at_a_height_of_-1.19_ang": ["W 0.000 0.000 0.000", "Al -0.516 1.349 2.300", "Al 0.909 -1.122 2.301", "Al -1.340 -2.418 -0.065", "Al -2.763 0.048 -0.066", "Al -1.368 -0.789 -2.302", "Al 1.405 -2.412 -0.059", "Al -1.387 2.423 -0.061", "Al 1.417 2.408 -0.036", "Al 2.793 0.022 -0.036", "Al 0.024 1.604 -2.292", "Al 1.400 -0.781 -2.291", "Al -1.874 -1.083 2.276", "Al 2.314 1.335 2.342", "Al 0.026 -3.315 -2.384", "Al -2.857 1.680 -2.384", "Al 2.899 1.674 -2.363", "Al -0.540 -3.598 2.347", "Al -3.388 1.332 2.345", "Al 3.723 -1.109 2.337", "Al 0.902 3.781 2.338", "Al -0.518 -0.299 4.623", "Al 2.288 -3.562 2.311", "Al -1.941 3.764 2.309", "Al -2.767 -3.231 -2.357", "Al -4.182 -0.780 -2.358", "Al -4.213 -2.432 -0.050", "Al 0.030 -4.880 -0.053", "Al -4.212 2.467 -0.053", "Al -1.390 4.051 -2.357"], "at_the_reference": ["W 0.000 0.000 0.000", "Al -1.383 0.803 2.256", "Al 0.003 -1.599 2.257", "Al 1.388 0.801 2.257", "Al 1.388 -0.798 -2.260", "Al -1.383 -0.797 -2.262", "Al 0.002 1.602 -2.260", "Al -1.385 -2.403 0.000", "Al -2.774 0.003 -0.001", "Al 1.392 -2.403 0.000", "Al -1.384 2.407 -0.001", "Al 1.391 2.405 -0.001", "Al 2.778 0.002 0.000", "Al -2.874 -1.660 2.313", "Al 0.003 -3.320 -2.318", "Al -2.873 1.663 -2.318", "Al 2.879 -1.660 2.315", "Al 0.003 3.324 2.315", "Al 2.879 1.663 -2.316", "Al -2.784 -3.244 -2.300", "Al -4.201 0.794 2.299", "Al 1.418 -4.034 2.300", "Al -2.785 3.246 2.299", "Al -1.412 4.037 -2.303", "Al -1.414 -0.817 4.575", "Al 2.790 -3.242 -2.302", "Al 1.418 0.820 -4.574", "Al 2.789 3.247 2.298", "Al 0.003 -1.632 -4.576", "Al -1.412 0.821 -4.575"]}, "notes_on_the_results": {"doubts": ["The two farthest sites differ by 0.030 eV, or 25% of the largest energy near the fault, so the reference is that uncertain."]}, "run_times": ["r²SCAN relaxation of the perfect crystal, in the DFT code (1 atoms): 9 s on 8 vCPUs (AMD EPYC).", "r²SCAN single points of the perfect crystal, in the DFT code (10 atoms): 59 s on 8 vCPUs (AMD EPYC).", "r²SCAN relaxations and single points along a slip, in the DFT code, 2 runs (10 atoms): 62 to 598 s each on 16 vCPUs (AMD EPYC).", "a search of a guest's sites and forms on the learned potential PET-MAD (120 atoms): 38 s on 16 vCPUs (Intel Xeon).", "r²SCAN runs of the wide cell without a guest, in the DFT code, 2 runs (120 atoms): 200 to 205 s each on 16 vCPUs (AMD EPYC, Intel Xeon 6975P-C).", "r²SCAN relaxation and single point of a guest at one site, in the DFT code, 5 runs (120 atoms): 588 to 1,383 s each on 16 vCPUs (AMD EPYC, Intel Xeon, Intel Xeon 6975P-C, Intel Xeon Platinum 8488C).", "PBEsol search for the perfect crystal's volume, in the DFT code (1 atoms): 4 s on 8 vCPUs (AMD EPYC).", "PBEsol single points on r²SCAN's structures, in the DFT code, 4 runs (120 atoms): 355 to 505 s each on 16 vCPUs (AMD EPYC, AMD EPYC 9755, Intel Xeon, Intel Xeon 6975P-C).", "RPBE search for the perfect crystal's volume, in the DFT code (1 atoms): 5 s on 8 vCPUs (AMD EPYC).", "RPBE single points on r²SCAN's structures, in the DFT code, 4 runs (120 atoms): 304 to 785 s each on 16 vCPUs (AMD EPYC, Intel Xeon, Intel Xeon Platinum 8488C)."]}